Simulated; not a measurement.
{"formula": "Zr6BBi2", "space_group": "P-62m", "property": "Bader charges", "method": {"name": "r²SCAN, with Bader's analysis of the density", "program": "our DFT code", "known_error": "In our tests on over 100 crystals, our DFT code's and VASP's mean charges of an element differed by 0.01 e in the median, and by about 0.3 e at most, in perchlorates, where our DFT code's match a calculation with all the electrons."}, "notes": ["A Bader charge is not an oxidation state: in a salt it's usually smaller, and in an alloy it also counts how the atoms share the space.", "Our own script averages the atoms' charges, and gives any maximum of the density on a bond between two like atoms of a non-metal or metalloid to those atoms.", "Electrons between the atoms, as in an electride, count as an atom's unless the density has a maximum there.", "The values leave out spin–orbit coupling."], "structure": {"cell": {"a": 7.646, "c": 3.809}, "sites": [["Zr", "3f", 0.3825, 0, 0], ["Zr", "3g", 0.7737, 0, 0.5], ["B", "1a", 0, 0, 0], ["Bi", "2d", "1/3", "2/3", 0.5]], "relaxed_in": "r²SCAN", "starting_structure": "a guess, made by putting other elements into another crystal's structure, and relaxing or resizing it with learned potentials"}, "values": {"mean_charges_e": {"Zr": 0.89, "B": -2.02, "Bi": -1.67}, "mean_basin_volumes_Å3": {"Zr": 18.5, "B": 17.7, "Bi": 32.1}}, "ground_state": {"method": "r²SCAN", "program": "our DFT code", "energy_above_hull_meV_per_atom": 0, "magnetic_order": "none"}, "run_times": {"this_property": ["Our DFT code, r²SCAN single point with Bader charges (9 atoms, 637 k-points): 32 s on 4 vCPUs (AMD EPYC)."]}}